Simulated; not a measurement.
{"property": "segregation of a dopant, solute or vacancy to a planar fault", "host": "Ru", "host_structure": "hcp", "fault": "coherent twin boundary on (1 0 -1 2)", "guest": "interstitial F", "series": ["Interstitials at the coherent twin boundary on (1 0 -1 2) in hcp Ru"], "definition": "A segregation energy is that of the cell with the guest at a site, less that with it at the reference, 6.1 Å from the fault's middle. A negative one means that the fault binds the guest. The crystal is mirrored across the boundary.", "method": "r²SCAN, with plane waves and PAW, in a fixed periodic cell of 264 sites, in which the faults lie 17 Å apart and the guest 10.3 Å from its images. The learned potential PET-MAD, which knows no charge, relaxed 32 starts, in the empty spheres near the fault and far from it. r²SCAN relaxed every atom from 6 starts, among them the potential's lowest forms, keeping each start's symmetry. The plane waves faded out smoothly about a cutoff of 570 eV, with Gaussian smearing of 0.2 eV, and energies are taken to zero width. It was relaxed on 3×3×1 k-points, and its energy is on 6×6×2. The DFT code's search for lower electronic states ran on each final structure, on the coarser mesh, and included magnetic ones. PBEsol and RPBE repeated the main sites as single points on r²SCAN's structures, at 510 and 510 eV. The structures were scaled by 0.996 for PBEsol and 1.011 for RPBE, which brings the pure host to that functional's own volume. There is no spin–orbit coupling, and no vibration or temperature. Neighbours are listed out to 3.22 Å, or to 1.22 times the nearest one's distance if that is more.", "known_errors": "These segregation energies haven't been checked against measurements. Wider or longer cells, or denser k-meshes, moved the energies of ten substitutional solutes in nonmagnetic elemental metals by 0.005 eV (5%) on average, and at most by 0.02. Larger cells weren't tried in compounds. A search with three times the starts and no symmetry changed one of 13 cases drawn at random, none of them an interstitial, by over 0.01 eV. That was Ni in TiN, by 0.06, which can leave its site in several directions. A metal's expansion is an estimate, corrected by the finer mesh's stress and a guessed stiffness, and can differ by 0.05 Å from its relaxed structure's.", "segregation_energy_on_the_lowest_site_found_in_the_fault's_own_layers_eV": {"r2SCAN": -1.962, "PBEsol": -2.058, "RPBE": -1.926}, "agreement": "The methods agree on the sign. They span 0.132, or 7% of their mean size.", "sites": [{"height_ang": 0.0, "segregation_energy_eV": {"r2SCAN": -1.581}, "r2SCAN": {"neighbours_ang": "2 Ru at 2.010, 2 Ru at 2.048, 2 Ru at 3.119, 4 Ru at 3.155", "bader_charge_e": -0.7, "segregation_on_the_coarser_mesh_eV": -1.565}}, {"height_ang": -0.95, "segregation_energy_eV": {"r2SCAN": -1.962, "PBEsol": -2.058, "RPBE": -1.926}, "r2SCAN": {"neighbours_ang": "2 Ru at 2.055, 1 Ru at 2.107, 1 Ru at 2.224, 2 Ru at 2.561, 2 Ru at 3.005, 1 Ru at 3.090", "bader_charge_e": -0.72, "segregation_on_the_coarser_mesh_eV": -1.945}}, {"height_ang": -1.22, "segregation_energy_eV": {"r2SCAN": -1.723}, "r2SCAN": {"neighbours_ang": "1 Ru at 2.007, 1 Ru at 2.026, 2 Ru at 2.067, 2 Ru at 2.920, 2 Ru at 3.047, 1 Ru at 3.131, 2 Ru at 3.175, 2 Ru at 3.220", "bader_charge_e": -0.7, "segregation_on_the_coarser_mesh_eV": -1.723}}, {"height_ang": -4.25, "segregation_energy_eV": {"r2SCAN": 0.084}, "r2SCAN": {"neighbours_ang": "1 Ru at 1.970, 2 Ru at 2.035, 2 Ru at 2.271, 1 Ru at 2.513, 2 Ru at 3.030, 2 Ru at 3.062", "bader_charge_e": -0.72, "segregation_on_the_coarser_mesh_eV": 0.088}}, {"height_ang": -6.0, "segregation_energy_eV": {"r2SCAN": 0.279}, "r2SCAN": {"neighbours_ang": "2 Ru at 1.994, 1 Ru at 2.011, 1 Ru at 2.289, 2 Ru at 2.338, 1 Ru at 3.168, 2 Ru at 3.185, 1 Ru at 3.204, 2 Ru at 3.215", "bader_charge_e": -0.73, "segregation_on_the_coarser_mesh_eV": 0.291}}, {"height_ang": -6.12, "role": "the reference", "stands_at_eV": 0.0, "r2SCAN": {"neighbours_ang": "1 Ru at 1.941, 3 Ru at 1.988, 1 Ru at 2.817, 2 Ru at 3.070, 2 Ru at 3.088, 2 Ru at 3.108, 3 Ru at 3.167", "bader_charge_e": -0.7}}], "relaxation_volume_at_the_reference_from_the_cell's_pressure_r2SCAN_ang3": 13.2, "clean_fault_r2SCAN": {"energy_mJ_per_m2": 981, "expansion_along_the_normal_ang": 0.09, "volume_for_each_site_ang3": 13.57}, "perfect_crystal_r2SCAN": {"space_group": "P6_3/mmc (194)", "unstrained_cell_to_which_the_indices_refer": {"a_ang": 2.704, "b_ang": 2.704, "c_ang": 4.263, "alpha": 90.0, "beta": 90.0, "gamma": 120.0}, "bulk_modulus_at_fixed_shape_and_sites_GPa": 338}, "structures_r2SCAN": {"about": "The atoms are those nearest the guest, in Å from it, with z along the fault's normal.", "cell_ang": [[8.113, -6.333, 0.0], [8.113, 6.333, 0.0], [0.0, 0.0, 34.85]], "at_a_height_of_-0.95_ang": ["F 0.000 0.000 0.000", "Ru -1.534 -0.065 1.365", "Ru 1.534 -0.065 1.365", "Ru 0.000 1.772 -1.139", "Ru 0.000 -2.168 -0.497", "Ru -1.384 -0.388 -2.120", "Ru 1.384 -0.388 -2.120", "Ru -1.369 2.505 0.936", "Ru 1.369 2.505 0.936", "Ru 0.000 -2.040 2.321", "Ru -2.699 1.624 -1.027", "Ru 2.699 1.624 -1.027", "Ru -2.672 -1.951 -0.348", "Ru 2.672 -1.951 -0.348", "Ru 0.000 1.634 2.912", "Ru 0.000 1.393 -3.662", "Ru -1.368 -2.957 -2.537", "Ru 1.368 -2.957 -2.537", "Ru -2.746 -2.053 2.326", "Ru 2.746 -2.053 2.326", "Ru -1.365 -0.369 3.928", "Ru 1.365 -0.369 3.928", "Ru -1.344 -3.843 0.947", "Ru 1.344 -3.843 0.947", "Ru 4.075 -0.110 0.952", "Ru -4.075 -0.110 0.952", "Ru 0.000 -1.209 -4.147", "Ru -2.698 1.648 2.945", "Ru 2.698 1.648 2.945", "Ru 0.000 4.360 -0.373"], "at_the_reference": ["F 0.000 0.000 0.000", "Ru 0.000 1.284 1.455", "Ru 0.000 0.785 -1.825", "Ru -1.572 -1.217 0.020", "Ru 1.572 -1.217 0.020", "Ru 0.000 -1.902 -2.077", "Ru -1.339 2.719 -0.488", "Ru 1.339 2.719 -0.488", "Ru -2.692 0.997 1.140", "Ru 2.692 0.997 1.140", "Ru -1.356 -0.748 2.695", "Ru 1.356 -0.748 2.695", "Ru 0.000 -2.747 1.571", "Ru -2.683 0.674 -1.543", "Ru 2.683 0.674 -1.543", "Ru -2.746 -1.920 -2.108", "Ru 2.746 -1.920 -2.108", "Ru -1.382 -0.181 -3.711", "Ru 1.382 -0.181 -3.711", "Ru -1.366 -3.688 -0.516", "Ru 1.366 -3.688 -0.516", "Ru 0.000 3.709 1.614", "Ru -1.426 1.862 3.353", "Ru 1.426 1.862 3.353", "Ru 4.079 -1.036 0.031", "Ru -4.079 -1.036 0.031", "Ru -1.374 2.424 -3.158", "Ru 1.374 2.424 -3.158", "Ru -2.716 -2.788 1.610", "Ru 2.716 -2.788 1.610"]}, "run_times": ["r²SCAN relaxation of the perfect crystal, in the DFT code (2 atoms): 19 s on 8 vCPUs (AMD EPYC).", "a search of a boundary's structures on the learned potential PET-MAD (44 atoms): 78 s on 16 vCPUs (AMD EPYC).", "r²SCAN relaxation of a fault, with single points of it and of the perfect crystal, in the DFT code (44 atoms): 1,285 s on 16 vCPUs (AMD EPYC).", "a search of a guest's sites and forms on the learned potential PET-MAD (264 atoms): 326 s on 16 vCPUs (AMD EPYC).", "r²SCAN runs of the wide cell without a guest, in the DFT code, 2 runs (264 atoms): 813 to 1,236 s each on 16 vCPUs (AMD EPYC, Intel Xeon).", "r²SCAN relaxation and single point of a guest at one site, in the DFT code, 6 runs (265 atoms): 228 to 264 s each on one H200.", "PBEsol search for the perfect crystal's volume, in the DFT code (2 atoms): 7 s on 8 vCPUs (AMD EPYC).", "PBEsol single points on r²SCAN's structures, in the DFT code, 2 runs (265 atoms): 108 to 112 s each on one H100.", "RPBE search for the perfect crystal's volume, in the DFT code (2 atoms): 9 s on 8 vCPUs (AMD EPYC).", "RPBE single points on r²SCAN's structures, in the DFT code, 2 runs (265 atoms): 115 to 116 s each on one H100."]}